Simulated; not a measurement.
{"formula": "K6GaP5", "space_group": "Pmmn", "property": "effective masses", "method": {"name": "r²SCAN+rVV10 without spin–orbit coupling or phonons, as the bare bands' conductivity masses, averaged over each edge's carriers at 300 K", "program": "The DFT code and BoltzTraP2 26.3.1"}, "notes": ["A carrier's mass is the harmonic mean over directions.", "The distance to the next band is the least at one k-point, among the states within 0.1 eV of the edge.", "Values are capped at 50 mₑ. A heavier mass is only rough, and the interpolation's noise can make it far too light.", "Coordinates of k are in the reciprocal axes of the conventional cell."], "caution": "Some of these results are doubtful; see the notes after them.", "values": {"electron_mass_mₑ": 0.44, "electron_masses_by_direction_mₑ": {"along c": 0.28, "along b": 0.58, "along a": 0.63}, "electron_density_of_states_mass_mₑ": 0.46, "effective_density_of_conduction_states_at_300_K_per_cm3": 7.8e+18, "conduction_bottom_at": "zone-boundary point k = (0, 0, 0.5)", "distance_to_the_next_conduction_band_eV": 0.0, "hole_mass_mₑ": 1.4, "hole_masses_by_direction_mₑ": {"along a": 0.55, "along b": 2.7, "along c": "over 50"}, "hole_density_of_states_mass_mₑ": 2.4, "effective_density_of_valence_states_at_300_K_per_cm3": 9.1e+19, "valence_top_at": "zone-boundary point k = (0, 0, 0.5)", "distance_to_the_next_valence_band_eV": 0.0}, "structure": {"origin_choice": 2, "cell": {"a": 5.187, "b": 13.184, "c": 10.054}, "sites": [["K", "2a", 0.25, 0.25, 0.1093], ["K", "2a", 0.25, 0.25, 0.776], ["K", "4e", 0.25, 0.103, 0.4512], ["K", "4e", 0.25, 0.5126, 0.8357], ["Ga", "2b", 0.25, 0.75, 0.4393], ["P", "2b", 0.25, 0.75, 0.663], ["P", "4e", 0.25, 0.6086, 0.3013], ["P", "4e", 0.25, 0.6612, 0.0911]], "relaxed_in": "r²SCAN+rVV10", "starting_structure": "a guess, made by putting other elements into another crystal's structure, and relaxing or resizing it with learned potentials"}, "ground_state": {"method": "r²SCAN+rVV10", "program": "dft", "energy_above_hull_meV_per_atom": 11, "magnetic_order": "none"}, "notes_on_the_results": {"notes": ["Holes, whose edge lies at the zone-boundary point k = (0, 0, 0.5): 0.55 mₑ along a, 2.69 along b and 63 along c, with a harmonic mean of 1.36. Their density-of-states mass, with all bands and valleys, is 2.36 mₑ. At the edge's own wavevector, the next band lies 0.17 eV lower. Among the states within 0.1 eV of the edge, that vertical distance falls to zero.", "The gap of these bands, 0.33 eV, is well under HSE06's with spin–orbit coupling, 0.73, so a light band's mass is probably too light.", "The remaining notes are on the crystal's structure and ground state.", "In r²SCAN+rVV10, a gap as narrow as this crystal's is often half the real one, or less."], "on_the_method": {"known_error": "These bands' gap is far from HSE06's, which our tests don't cover, and a light band's mass can then be off by a factor of two or more."}}, "run_times": {"this_property": ["r²SCAN+rVV10 single point with band energies, 6 runs (24 atoms, 36 k-points): from 12 s (bands at 22 k-points) to 76 s (bands at 320 k-points) on 16 vCPUs (Intel Xeon), summing to 4.2 min.", "BoltzTraP2, band interpolation and Boltzmann transport (24 atoms, 4 bands, 493 irreducible k-points): 5 s on 4 vCPUs (Intel Xeon).", "Together these used 68 vCPU-minutes."]}}